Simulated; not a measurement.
{"property": "cleavage", "host": "KTaO3", "host_structure": "cubic perovskite", "plane": "(1 1 1)", "series": ["The cleavage of cubic perovskite KTaO3", "The cleavage of cubic perovskite crystals on (1 1 1)"], "definition": "The work of separation is the energy to part the crystal at a cut, per unit area, and so is the sum of the two new faces' energies. The rigid one moves the two sides apart with no atom relaxed, and the traction is its slope with the opening. The cut is the one with the lowest relaxed work that was found in the plane's own cell, and the lowest work also counts any wider cell that was searched. Griffith's toughness is the stress intensity at which a sharp mode-I crack on this plane releases the lowest work, by anisotropic elasticity in plane strain. It is given as a range over the directions of the crack's front. It leaves out lattice trapping and plastic flow, so a ductile metal's real toughness is far higher. The z axis is the plane's normal, so a slab's upper face is (1 1 1).", "method": "r²SCAN in VASP 6.6.1 (a patched build), on 35 atoms that are 16.1 Å thick, in a cell of 5.64 × 5.64 Å at 60°, with about 12.5 Å of vacuum once they're apart. The learned potential PET-MAD ranked 5 cuts of the plane's own cell, and searched the lowest for other forms, in 66 relaxations from shakes and bursts of heat. It searched 2 doubled cells likewise, for reconstructions and stepped cuts, in 2220 more. r²SCAN then relaxed the starts that are listed, and every value and structure here is DFT's. No atom was added or removed, and a reconstruction of a longer period would be missed. Forms in which N or O pairs as in a molecule were left out, where there was any other. Proposed forms in which a layer peels off were left out, since in a metastable crystal they begin another phase. So were clean faces on which the search's heat or hard shakes had put an atom on another element's site, or sunk one metal below another, which takes diffusion. The slab's middle, with 9 of its atoms, was held as in the crystal. The rest was relaxed on 9 k-points, and the energy is on 16 k-points, with Gaussian smearing of 0.07 eV and, where its faces differ, a dipole correction. A relaxation had that only if the slab has a gap and its two vacuum levels differ by over 1 eV. The closed cell has the same points in the plane, and its cut was opened by lengthening its third vector. All values are from plane waves to 600 eV and the PAW datasets K_sv_GW, Ta_sv_GW and O_GW_new. Stresses were corrected for the basis's Pulay stress. Moments, parallel on each face, were tried on the atoms that lose bonds, in the rigid cut and in any low slab with a gap under 0.6 eV. A magnetic state is given if it's over 4 meV lower, so where moments are just setting in, a traction can be too high by a few per cent of the peak. PBEsol and r²SCAN+rVV10 repeated the key energies, and the traction at r²SCAN's peak, as single points on its structures, strained to their own lattices, but for r²SCAN+rVV10, which is on r²SCAN's. HSE06 repeated the relaxed work on the unstrained structures and 9 k-points, with r²SCAN's change to the finer mesh added. The other functionals had the starting moments of r²SCAN's magnetic states, and tried no others. Bader's charges are from critic2. Neighbours are listed out to 2.43 Å, or to 1.22 times the nearest one's distance if that is more, and gaps are those on the k-mesh. There is no spin–orbit coupling, zero-point motion or temperature.", "known_errors": "On the cases calculated so far, the main method missed its check against published measurements, most of them taken from abstracts or at second hand: Griffith's toughness was off by 31% (0.18 MPa√m) at the median of 37 measured planes of brittle crystals, and too low in 25, and the order was right in 92% of the pairs whose measurements differ by over 30%. The plane of lowest toughness was one that is seen to cleave most readily in 36 of 47 crystals. In a sample of planes, a finer k-mesh or a thicker slab moved the work by under 1%, but by 3% where a face reconstructs deeply. Single points in a second code, our DFT code, on the same structures gave most works within 2%, and all within about 4%. With dispersion a slab still attracts its images: twice the vacuum raised such functionals' works by up to 0.013 J/m², which is 3% of a layered crystal's. A harder search of the wider cells was then added wherever a wider form competes, except in metallic elements, but such a plane may have a still lower one. The traction is that of the cut of the lowest rigid work, and on the learned potential another cut's peak is over 10% lower in 4% of planes.", "doubts": ["Some of these results are doubtful; see the notes after them."], "rigid_work_of_separation_J_per_m2": {"r2SCAN": 6.1, "PBEsol": 5.7, "r2SCAN+rVV10": 6.52}, "relaxed_work_of_separation_J_per_m2": {"r2SCAN": 3.16, "PBEsol": 2.99, "r2SCAN+rVV10": 3.67, "HSE06": 2.67}, "relaxed_work_of_separation_in_a_wider_cell_J_per_m2": {"r2SCAN": 2.76, "PBEsol": 2.6, "r2SCAN+rVV10": 3.23, "HSE06": 2.3}, "agreement_on_the_lowest_work": "The methods span 0.93 J/m², or 34% of their mean size.", "peak_traction_GPa": {"r2SCAN": 40.9, "PBEsol": 38.7, "r2SCAN+rVV10": 42.1}, "agreement_on_the_traction": "The methods span 3.4 GPa, or 8% of their mean size.", "opening_at_the_peak_r2SCAN_ang": 0.6, "Griffith_toughness_r2SCAN_MPa_sqrt_m": [0.97, 0.97], "stiffness_along_the_normal_r2SCAN_GPa": 355, "cut": {"bonds_broken_in_the_cell": "3 Ta–O of 2.00 Å, 8 K–O of 2.82 Å", "outermost_atoms": "1 O on the upper face and 1 K + 2 O on the lower", "shape": "it shares one atomic plane's atoms between the sides", "bonds_broken_per_nm2": 39.9, "rigid_work_per_broken_bond_r2SCAN_eV": 0.96}, "perfect_crystal_r2SCAN": {"space_group": "Pm-3m (221)", "conventional_cell_to_which_the_indices_refer": {"a_ang": 3.99}, "gap_eV": 2.62, "atoms": [{"element": "Ta", "neighbours_ang": "6 O at 1.995", "bader_charge_e": 2.97}, {"element": "K", "neighbours_ang": "12 O at 2.822", "bader_charge_e": 0.83}, {"element": "O", "neighbours_ang": "2 Ta at 1.995", "bader_charge_e": -1.27}]}, "rigid_opening_r2SCAN": {"columns": ["opening_ang", "energy_J_per_m2", "traction_GPa", "gap_eV", "largest_moment_muB"], "rows": ["0 | 0.0 | 0.01 | 2.66 | –", "0.15 | 0.164 | 20.4 | 2.49 | –", "0.3 | 0.572 | 33.0 | 2.14 | –", "0.45 | 1.119 | 39.2 | 1.76 | –", "0.6 | 1.724 | 40.9 | 1.41 | –", "0.8 | 2.526 | 38.9 | 0.97 | –", "1.05 | 3.429 | 33.1 | 0.5 | –", "1.4 | 4.421 | 23.4 | 0.08 | –", "1.9 | 5.266 | 11.7 | 0.13 | 0.15", "2.6 | 5.797 | 4.43 | 0.0 | 0.17", "3.6 | 6.032 | 1.07 | 0.05 | 0.29", "apart | 6.104 | – | 0.01 | 0.32"]}, "starts_on_the_coarser_mesh_r2SCAN": [{"start": "the rigid cut", "work_J_per_m2": 3.28}, {"start": "the potential's lowest", "work_J_per_m2": 3.16, "ended": "as the one given"}, {"start": "a shake of the best", "work_J_per_m2": 3.16}, {"start": "the potential's lowest", "cells": 2, "work_J_per_m2": 2.78}, {"start": "the potential's lowest", "cells": 2, "cut": "another, which is stepped", "work_J_per_m2": 2.76, "ended": "as the one given"}, {"start": "a shake of the best", "cells": 2, "cut": "another, which is stepped", "work_J_per_m2": 2.76}], "relaxed_slab_r2SCAN": {"slab_gap_eV": 0.92, "ionisation_energy_of_the_highest_filled_level_which_may_be_a_surface_state_eV": {"upper_face": 3.13, "lower_face": 5.12}, "outermost_atoms_of_the_upper_face": [{"element": "O", "depth_ang": 0.0, "moved_outwards_ang": 0.21, "moved_sideways_ang": 1.66, "neighbours_ang": "1 Ta at 1.794", "bader_charge_e": -1.18}, {"element": "K", "depth_ang": 0.57, "moved_outwards_ang": 1.95, "moved_sideways_ang": 0.06, "neighbours_ang": "1 O at 3.042, 1 O at 3.066, 1 O at 3.108, 1 O at 3.210, 1 O at 3.344, 1 O at 3.370, 1 Ta at 3.440, 1 Ta at 3.494, 1 Ta at 3.510, 1 O at 3.661, 1 O at 3.681", "bader_charge_e": 0.91}, {"element": "Ta", "depth_ang": 1.79, "moved_outwards_ang": -0.43, "moved_sideways_ang": 0.02, "neighbours_ang": "1 O at 1.794, 3 O at 1.862", "bader_charge_e": 2.67}, {"element": "O", "depth_ang": 2.38, "moved_outwards_ang": 0.13, "moved_sideways_ang": 0.38, "neighbours_ang": "1 Ta at 1.865, 1 Ta at 2.084", "bader_charge_e": -1.25}, {"element": "O", "depth_ang": 2.43, "moved_outwards_ang": 0.09, "moved_sideways_ang": 0.4, "neighbours_ang": "1 Ta at 1.861, 1 Ta at 2.081", "bader_charge_e": -1.25}], "outermost_atoms_of_the_lower_face": [{"element": "K", "depth_ang": 0.0, "moved_outwards_ang": 0.62, "moved_sideways_ang": 0.1, "neighbours_ang": "1 O at 2.427, 1 O at 2.847", "bader_charge_e": 0.89}, {"element": "O", "depth_ang": 0.37, "moved_outwards_ang": 0.26, "moved_sideways_ang": 1.21, "neighbours_ang": "1 Ta at 1.800, 1 K at 2.427", "bader_charge_e": -1.18}, {"element": "O", "depth_ang": 0.72, "moved_outwards_ang": -0.1, "moved_sideways_ang": 0.3, "neighbours_ang": "1 Ta at 1.804", "bader_charge_e": -1.17}, {"element": "Ta", "depth_ang": 1.7, "moved_outwards_ang": 0.07, "moved_sideways_ang": 0.41, "neighbours_ang": "2 O at 1.802, 1 O at 1.927, 1 O at 1.958, 1 O at 2.355", "bader_charge_e": 2.72}], "structure": {"cell_ang": [[5.643, 0.0, 0.0], [2.822, 4.887, 0.0], [0.0, 0.0, 28.6]], "atoms_ang": ["Ta -0.353 -0.220 7.319", "K 2.722 1.611 5.615", "O -1.651 -1.001 6.339", "O 0.773 0.211 5.981", "O 2.831 3.204 8.519", "Ta 2.689 1.552 9.577", "K 5.472 3.198 8.409", "O 1.305 0.809 8.639", "O 4.138 0.936 8.399", "O 5.665 4.872 10.830", "Ta 5.609 3.230 11.884", "K 8.420 4.859 10.818", "O 4.239 2.433 10.864", "O 7.066 2.454 10.871", "O 8.465 6.516 13.162", "Ta 8.465 4.887 14.314", "K 11.287 6.516 13.162", "O 7.054 4.073 13.162", "O 9.876 4.073 13.162", "O 11.287 8.145 15.466", "Ta 11.286 6.516 16.526", "K 14.108 8.145 15.466", "O 9.876 5.702 15.466", "O 12.698 5.702 15.466", "O 14.025 9.761 17.783", "Ta 14.112 8.145 18.810", "K 16.928 9.775 17.633", "O 12.746 7.273 17.791", "O 15.543 7.408 17.773", "O 17.322 11.486 20.148", "Ta 16.948 9.776 20.780", "K 19.812 11.392 22.007", "O 15.289 9.239 20.133", "O 18.261 8.590 20.192", "O 19.719 14.686 22.573"]}}, "slab_in_the_wider_cell_r2SCAN": {"cell": "5.64 × 9.77 Å", "sort": "a stepped cut, which shares the atoms otherwise between the sides", "slab_gap_eV": 2.12, "ionisation_energy_of_the_highest_filled_level_which_may_be_a_surface_state_eV": 6.1, "outermost_atoms_of_either_face": [{"element": "K", "depth_ang": 0.0, "neighbours_ang": "1 O at 2.634, 1 O at 2.802, 1 O at 2.816", "bader_charge_e": 0.9}, {"element": "O", "depth_ang": 0.4, "neighbours_ang": "1 Ta at 1.771", "bader_charge_e": -1.11}, {"element": "O", "depth_ang": 0.74, "neighbours_ang": "1 Ta at 1.818", "bader_charge_e": -1.2}, {"element": "O", "depth_ang": 0.86, "neighbours_ang": "1 Ta at 1.796", "bader_charge_e": -1.15}, {"element": "Ta", "depth_ang": 1.85, "neighbours_ang": "1 O at 1.796, 1 O at 1.818, 1 O at 1.893, 1 O at 2.065, 1 O at 2.300", "bader_charge_e": 2.74}], "structure": {"cell_ang": [[2.822, 4.887, 0.0], [-8.465, 4.887, 0.0], [0.0, 0.0, 28.6]], "atoms_ang": ["Ta 0.176 0.265 7.371", "Ta 5.596 0.018 7.672", "K 0.080 -3.319 5.525", "O 0.241 1.764 6.384", "O 0.959 -0.949 6.268", "O -0.118 -1.616 8.662", "K 5.680 -6.457 8.427", "O 4.273 -4.019 8.416", "O 6.985 -4.125 8.502", "O 5.306 0.161 5.930", "Ta -0.031 -3.118 9.725", "Ta 5.714 -3.299 9.682", "K -0.089 -6.479 8.390", "O -1.337 -4.149 8.654", "O 1.349 -4.018 8.505", "O 0.031 -4.900 10.887", "K 5.672 -9.761 10.867", "O 4.237 -7.323 10.805", "O 7.026 -7.349 10.918", "O 5.622 -1.699 8.432", "Ta 0.032 -6.485 11.967", "Ta 5.642 -6.509 12.037", "K -0.011 -9.752 10.930", "O -1.396 -7.337 10.852", "O 1.413 -7.345 10.798", "O 0.000 -8.145 13.162", "K 5.643 -13.033 13.162", "O 4.232 -10.589 13.162", "O 7.054 -10.589 13.162", "O 5.624 -4.898 10.832", "Ta 0.000 -9.775 14.314", "Ta 5.643 -9.775 14.314", "K 0.000 -13.033 13.162", "O -1.411 -10.589 13.162", "O 1.411 -10.589 13.162", "O 0.000 -11.404 15.466", "K 5.643 -16.291 15.466", "O 4.232 -13.847 15.466", "O 7.054 -13.847 15.466", "O 5.643 -8.145 13.162", "Ta 0.011 -12.989 16.661", "Ta 5.650 -13.030 16.591", "K 0.000 -16.291 15.466", "O -1.411 -13.847 15.466", "O 1.411 -13.847 15.466", "O -0.013 -14.652 17.776", "K 5.669 -19.548 17.698", "O 4.233 -17.128 17.796", "O 7.041 -17.111 17.830", "O 5.643 -11.404 15.466", "Ta 0.137 -16.247 18.903", "Ta 5.573 -16.250 18.946", "K -0.003 -19.517 17.761", "O -1.438 -17.085 17.741", "O 1.409 -17.139 17.710", "O -0.103 -17.894 19.974", "K 5.720 -22.865 20.238", "O 4.182 -20.418 20.196", "O 7.132 -20.390 20.123", "O 5.648 -14.654 17.823", "Ta 0.142 -19.264 21.257", "Ta 5.683 -19.581 20.956", "K 0.033 -22.746 20.201", "O -1.340 -20.459 19.966", "O 1.400 -20.450 20.126", "O 1.407 -18.458 22.244", "K 5.551 -26.027 23.103", "O 3.130 -24.647 22.698", "O 7.163 -24.080 22.360", "O 5.669 -17.858 20.212"]}}, "notes_on_the_results": {"doubts": ["From either of two starts, a single point for PBEsol's value kept under half the moments of the state that it repeats, so it may be another magnetic state's.", "The narrow slab's relaxation reaches its held middle, whose bonds changed by up to 5.5% and whose forces reach 5.9 eV/Å. So a thicker slab may give a lower work.", "Atoms over 2 Å below the narrow slab's faces moved by up to 2.1 Å, which in a metastable crystal may begin another phase. Part of the gain would then be the crystal's, and grow with the slab's thickness.", "The cut's two faces differ, and charge or a field can pass between them through so thin a slab. The work may then depend on its thickness. The rigid cut has no gap, as is usual for a polar cut, whose work may be much lower with a stepped cut in a larger cell than was searched.", "The wider slab's relaxation reaches its held middle, whose bonds changed by up to 2.6% and whose forces reach 0.8 eV/Å. So a thicker slab may give a lower work."]}, "run_times": ["r²SCAN relaxation of the crystal, in VASP (5 atoms): 130 s on 16 vCPUs (Intel Xeon).", "a search of cuts and their faces on the learned potential PET-MAD (35 atoms): 292 s on 16 vCPUs (Intel Xeon).", "r²SCAN relaxation of a slab, in VASP, 8 runs (35 to 70 atoms): 1,583 to 6,280 s each on 32 vCPUs (AMD EPYC, Intel Xeon).", "r²SCAN relaxation of a slab, from a shake, in VASP, 2 runs (35 to 70 atoms): 1,305 to 6,071 s each on 32 vCPUs (AMD EPYC, Intel Xeon).", "r²SCAN single point of the closed cell, in VASP, 2 runs (35 atoms): 88 to 120 s each on 32 vCPUs (AMD EPYC).", "r²SCAN single point of a slab, in VASP, 8 runs (35 to 70 atoms): 305 to 4,589 s each on 32 vCPUs (AMD EPYC).", "r²SCAN single point of a partly opened cut, in VASP, 10 runs (35 atoms): 143 to 904 s each on 32 vCPUs (AMD EPYC, Intel Xeon).", "PBEsol relaxation of the crystal, in VASP (5 atoms): 24 s on 16 vCPUs (AMD EPYC).", "PBEsol single point of the closed cell, in VASP (35 atoms): 82 s on 32 vCPUs (AMD EPYC).", "PBEsol single point of a slab, in VASP, 5 runs (35 to 70 atoms): 970 to 8,548 s each on 32 vCPUs (AMD EPYC, Intel Xeon).", "PBEsol single point of a partly opened cut, in VASP (35 atoms): 150 s on 32 vCPUs (AMD EPYC).", "r²SCAN+rVV10 single point of the closed cell, in VASP (35 atoms): 112 s on 32 vCPUs (AMD EPYC).", "r²SCAN+rVV10 single point of a slab, in VASP, 5 runs (35 to 70 atoms): 2,033 to 11,782 s each on 32 vCPUs (AMD EPYC, Intel Xeon).", "r²SCAN+rVV10 single point of a partly opened cut, in VASP (35 atoms): 244 s on 32 vCPUs (AMD EPYC).", "HSE06 single point of the closed cell, in VASP (35 atoms): 3,247 s on 32 vCPUs (Intel Xeon).", "HSE06 single point of a slab, in VASP, 3 runs (35 to 70 atoms): 4,821 to 18,759 s each on 32 vCPUs (AMD EPYC, Intel Xeon).", "a search of faces in a wider cell on the learned potential PET-MAD, 6 runs (70 atoms): 2,705 to 10,558 s each on 16 vCPUs (AMD EPYC, Intel Xeon).", "r²SCAN phonons and stiffness of the unstrained crystal, in VASP (20 atoms): 231 s on 32 vCPUs (AMD EPYC)."]}